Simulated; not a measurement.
{"material": "Pnma BaCO₃(001) on C2/m GaTe(20-1)", "family": "junctions of semiconductors and insulators", "design": {"substrate": "GaTe", "film": "BaCO3", "fit": 1}, "method": "One abrupt interface between two stoichiometric slabs in vacuum, at 0 K, with the film strained to the substrate. Indices are on the axes of each space group's standard setting. Each crystal was relaxed beforehand in r²SCAN+rVV10 in VASP. The learned potential PET-MAD ranked its faces and endings, and with D3 chose the arrangement, and but for magnetic metals and some other magnets set the film's thinning and inner displacements and each slab's far face, which DFT holds as they are. r²SCAN+rVV10 in our DFT code (PAW, 480 eV, dipole correction) relaxed up to 6 Å on each side of the interface, and the same atoms of each slab alone, for up to three pairs of endings. The values are those of the pair with the highest work of separation less the cost of its two cuts, which is the potential's less what the bare slabs gain in DFT. Band edges are those of the unstrained bulk crystals in HSE06, plus any spin–orbit shift from r²SCAN in VASP, lined up by the atoms' potentials in each slab's middle, and followed to the interface along any field there.", "check_against_measurements": {"summary": "The valence offsets were compared with published measurements on 103 pairs, whatever face was measured, and the conduction offsets on 40, many of them derived from measured gaps. They were 0.91 and 0.93 eV off (root mean square). Half of the valence offsets were within 0.38 eV, but 19 missed by over 1 eV, and the worst by 3.9 eV. Sorted afterwards, those with a face that is said to be made neutral by a partly filled plane, or with a warning of a field, did no better than predicting no change, and those with a gap of over 6 eV were about 1.2 eV off. The work and the dipole are unchecked. About a fifth of the library was added after this comparison: most of its magnets, ordered alloys and semimetals, every crystal of over 24 atoms, and those with Pr, Nd or a noble gas.", "properties": {"valence offset": {"bar": "missed, with a mean error in a change of 0.92 eV, against a bar of 0.35 and 1.76 for predicting no change", "least_change_taken_as_resolved": "0.95 eV"}, "conduction offset": {"bar": "missed, with a mean error in a change of 0.70 eV, against a bar of 0.35 and 1.42 for predicting no change", "least_change_taken_as_resolved": "0.95 eV"}}}, "known_limit": "Our DFT code often warns that a k-mesh, which is shifted off Γ, lacks the crystal's symmetry. For 107 bulk crystals with that warning, the HSE06 gaps were within 0.1 eV of VASP's. Its effect on the slabs is untested.", "warnings": ["Nothing tests how far the two crystals would react in time, or whether this interface could be grown. Other faces, endings or oxygen contents can give very different values."], "substrate": {"formula": "GaTe", "space_group": "C2/m", "lattice_lengths_A": [17.613, 4.071, 10.493], "face": "(20-1)", "cells_in_the_ending": 1, "outer_planes_before_relaxing": "Te, Te₂ at 0.8 Å, Ga₂ at 1.5 Å, Ga at 2.4 Å", "on_the_relaxed_bare_face": "each element's outermost atom lies at a depth of 0.0 Å for Te and 1.3 Å for Ga", "hse06_gap_eV": 1.65, "r2scan_rvv10_gap_without_spin_orbit_coupling_eV": 1.33, "spin_orbit_coupling_included": true, "bare_ionisation_energy_eV": 5.04, "bare_electron_affinity_eV": 3.39}, "film": {"formula": "BaCO3", "space_group": "Pnma", "lattice_lengths_A": [6.271, 5.323, 8.919], "face": "(001)", "cells_in_the_ending": 1, "outer_planes_before_relaxing": "BaO, O₂ at 0.9 Å, C₂ at 1.5 Å, O₂ at 2.1 Å", "on_the_relaxed_bare_face": "each element's outermost atom lies at a depth of 0.0 Å for O, 0.0 Å for Ba and 1.3 Å for C", "note": "The lattice lengths are the unstrained crystal's, and the bare levels the strained film's.", "hse06_gap_eV": 6.26, "r2scan_rvv10_gap_without_spin_orbit_coupling_eV": 4.91, "spin_orbit_coupling_included": true, "bare_ionisation_energy_eV": 5.3, "bare_electron_affinity_eV": -0.96}, "fit": "3 cells of BaCO₃(001) on 2 of GaTe(20-1), with [110] along [010], in 96.4 Å² and 222 atoms; the film is strained by −1.0% and −2.8% in the plane and +1.8% along its normal", "values": {"valence_offset_eV": -0.66, "conduction_offset_eV": 3.95, "work_of_separation_J_per_m2": 0.21, "shortest_distance_across_A": 3.23, "interface_dipole_eV": -0.4, "alignment": "straddling (type I), with the lower conduction edge in GaTe and the higher valence edge in GaTe"}, "standard_errors": {}, "definitions": {"valence_offset_eV": "The film's valence edge less the substrate's.", "conduction_offset_eV": "The film's conduction edge less the substrate's.", "work_of_separation_J_per_m2": "The energy to part the interface into two relaxed slabs, with the film still strained.", "shortest_distance_across_A": "The shortest distance between an atom of the substrate and one of the film.", "interface_dipole_eV": "How far joining raises the film's levels against the substrate's, from where a common vacuum level puts them."}, "search": ["the learned potential PET-MAD, with D3's dispersion, relaxed 32 placings, and has a work of separation of 0.22 J/m² for this one", "GaTe ends, before relaxing and in one cell of its face, in Te, Te₂ at 0.8 Å, Ga₂ at 1.5 Å, Ga at 2.4 Å", "BaCO₃ ends, before relaxing and in one cell of its face, in BaO, O₂ at 0.9 Å, C₂ at 1.5 Å, O₂ at 2.1 Å"], "other_endings": [], "bonding": "shortest distance across 3.23 Å (O–Te, the film's atom first); contacts within 1.17 times their covalent radii and 0.7 Å of both atoms' shortest: Ba–Te 4.1 per nm² at 3.65–3.89 Å", "structure": {"cell_A": [[-8.142, 0.0, 0.0], [2.036, -11.842, 0.0], [0.0, 0.0, 57.6]], "symbols": "Te Te Te Ga Ga Ga Ga Ga Ga Te Te Te Te Te Te Ga Ga Ga Ga Ga Ga Te Te Te Te Te Te Ga Ga Ga Ga Ga Ga Te Te Te Te Te Te Ga Ga Ga Ga Ga Ga Te Te Te Te Te Te Ga Ga Ga Ga Ga Ga Te Te Te Te Te Te Ga Ga Ga Ga Ga Ga Te Te Te Ba O O O C C O O O Ba Ba O O O C C O O O Ba Ba O O O C C O O O Ba Ba O O O C C O O O Ba Ba O O O C C O O O Ba Ba O O O C C O O O Ba Ba O O O C C O O O Ba Ba O O O C C O O O Ba Ba O O O C C O O O Ba Ba O O O C C O O O Ba Ba O O O C C O O O Ba Ba O O O C C O O O Ba Ba O O O C C O O O Ba Ba O O O C C O O O Ba Ba O O O C C O O O Ba", "substrate_atoms": 72, "positions_from_the_learned_potential_A": [[-6.11, -2.72, 6.79], [-6.11, -10.89, 7.51], [-0.0, -6.37, 7.62], [-0.0, -1.63, 8.14], [-6.11, -4.82, 8.4], [-0.01, -10.27, 9.14], [-0.0, -7.94, 9.81], [0.0, -1.55, 10.56], [-6.11, -4.72, 10.82], [-6.11, -0.01, 11.32], [-6.11, -7.31, 11.44], [-0.0, -3.64, 12.17], [-6.11, -10.0, 14.33], [-0.0, -6.33, 15.06], [-6.11, -1.79, 15.18], [-0.0, -8.92, 15.67], [0.0, -0.24, 15.95], [-6.11, -5.72, 16.69], [-6.11, -3.38, 17.35], [-0.0, -8.85, 18.09], [0.0, -0.17, 18.37], [-6.11, -7.3, 18.87], [-0.0, -2.76, 18.98], [-0.0, -10.94, 19.72], [0.0, -5.45, 21.87], [-6.11, -1.78, 22.6], [-6.09, -9.1, 22.68], [-6.11, -4.38, 23.23], [-0.0, -7.58, 23.42], [-0.0, -1.16, 24.22], [-6.07, -10.67, 24.87], [-6.08, -4.28, 25.65], [-0.02, -7.49, 25.83], [0.01, -2.74, 26.41], [-0.0, -10.08, 26.47], [-6.14, -6.44, 27.2], [-2.04, -2.72, 6.79], [-2.04, -10.89, 7.51], [-4.07, -6.37, 7.62], [-4.07, -1.63, 8.14], [-2.04, -4.82, 8.4], [-4.08, -10.27, 9.14], [-4.07, -7.94, 9.81], [-4.07, -1.55, 10.56], [-2.04, -4.72, 10.82], [-2.04, -0.01, 11.32], [-2.04, -7.31, 11.44], [-4.07, -3.64, 12.17], [-2.04, -10.0, 14.33], [-4.07, -6.33, 15.06], [-2.04, -1.79, 15.18], [-4.07, -8.92, 15.67], [-4.07, -0.24, 15.95], [-2.04, -5.72, 16.69], [-2.04, -3.38, 17.35], [-4.07, -8.85, 18.09], [-4.07, -0.17, 18.37], [-2.04, -7.3, 18.87], [-4.07, -2.76, 18.98], [-4.07, -10.94, 19.72], [-4.07, -5.45, 21.87], [-2.04, -1.78, 22.6], [-2.05, -9.11, 22.68], [-2.04, -4.37, 23.22], [-4.07, -7.55, 23.48], [-4.08, -1.17, 24.24], [-2.08, -10.68, 24.88], [-2.05, -4.26, 25.64], [-4.07, -7.49, 25.89], [-4.07, -2.72, 26.48], [-4.08, -10.06, 26.56], [-2.02, -6.39, 27.21], [-1.86, -3.07, 50.79], [-4.24, -1.68, 50.81], [-0.76, -10.85, 50.01], [-1.29, -0.67, 50.01], [-4.36, -1.77, 49.54], [0.01, -11.66, 49.39], [-5.13, -0.96, 48.89], [-3.65, -2.62, 48.87], [0.06, -11.62, 48.09], [-7.68, -1.14, 47.9], [-3.65, -1.16, 46.43], [-1.21, -2.49, 46.23], [-6.13, -1.25, 45.49], [-5.75, -11.59, 45.5], [-1.19, -2.47, 44.94], [-6.95, -0.5, 44.85], [-0.36, -3.23, 44.3], [-2.02, -1.73, 44.29], [-6.98, -0.51, 43.55], [0.76, -11.02, 43.37], [-1.93, -3.09, 41.88], [-4.37, -1.76, 41.7], [-0.81, -10.89, 40.95], [-1.18, -0.54, 40.96], [-4.39, -1.77, 40.4], [0.02, -11.64, 40.31], [-5.22, -1.02, 39.76], [-3.56, -2.51, 39.75], [0.04, -11.63, 39.02], [-7.7, -1.12, 38.83], [-3.65, -1.15, 37.34], [-1.21, -2.49, 37.16], [-6.13, -1.25, 36.41], [-5.75, -11.59, 36.43], [-1.19, -2.47, 35.86], [-6.95, -0.5, 35.77], [-0.36, -3.23, 35.22], [-2.02, -1.73, 35.21], [-6.98, -0.52, 34.48], [0.77, -11.03, 34.27], [-1.9, -3.11, 32.79], [-4.34, -1.75, 32.64], [-0.71, -10.86, 31.86], [-1.24, -0.65, 31.86], [-4.4, -1.79, 31.34], [0.06, -11.66, 31.2], [-5.18, -0.98, 30.72], [-3.66, -2.63, 30.72], [0.15, -11.59, 29.93], [-7.63, -1.11, 29.87], [-3.22, -10.96, 50.79], [-5.6, -9.57, 50.81], [-4.15, -6.9, 50.01], [-2.65, -8.57, 50.01], [-5.71, -9.66, 49.54], [-3.38, -7.72, 49.39], [-6.49, -8.86, 48.89], [-5.01, -10.52, 48.87], [-3.33, -7.67, 48.09], [-0.9, -9.03, 47.9], [-5.0, -9.05, 46.43], [-2.57, -10.39, 46.23], [0.65, -9.15, 45.49], [-1.0, -7.65, 45.5], [-2.54, -10.37, 44.94], [-0.17, -8.39, 44.85], [-1.72, -11.12, 44.3], [-3.38, -9.62, 44.29], [-0.19, -8.41, 43.55], [-2.63, -7.07, 43.37], [-3.29, -10.99, 41.88], [-5.73, -9.65, 41.7], [-4.2, -6.94, 40.95], [-2.54, -8.43, 40.96], [-5.75, -9.67, 40.4], [-3.38, -7.69, 40.31], [-6.58, -8.92, 39.76], [-4.91, -10.4, 39.75], [-3.35, -7.68, 39.02], [-0.91, -9.01, 38.83], [-5.01, -9.05, 37.34], [-2.57, -10.38, 37.16], [0.65, -9.15, 36.41], [-1.0, -7.65, 36.43], [-2.54, -10.37, 35.86], [-0.17, -8.39, 35.77], [-1.72, -11.12, 35.22], [-3.38, -9.62, 35.21], [-0.19, -8.41, 34.48], [-2.62, -7.08, 34.28], [-3.29, -11.02, 32.79], [-5.72, -9.65, 32.59], [-4.1, -6.87, 31.87], [-2.64, -8.55, 31.88], [-5.76, -9.7, 31.29], [-3.35, -7.7, 31.21], [-6.52, -8.88, 30.66], [-5.03, -10.55, 30.68], [-3.28, -7.64, 29.94], [-0.86, -9.04, 29.93], [-6.61, -7.01, 50.79], [-0.85, -5.63, 50.81], [-7.54, -2.95, 50.01], [-6.04, -4.62, 50.01], [-0.96, -5.72, 49.54], [-6.77, -3.77, 49.39], [-1.74, -4.91, 48.89], [-0.26, -6.57, 48.87], [-6.72, -3.73, 48.09], [-4.29, -5.08, 47.9], [-0.25, -5.11, 46.43], [-5.96, -6.44, 46.23], [-2.74, -5.2, 45.49], [-4.39, -3.7, 45.5], [-5.94, -6.42, 44.94], [-3.56, -4.44, 44.85], [-5.11, -7.17, 44.3], [-6.77, -5.68, 44.29], [-3.59, -4.46, 43.55], [-6.03, -3.13, 43.37], [-6.68, -7.04, 41.88], [-0.98, -5.7, 41.7], [-7.59, -3.0, 40.95], [-5.93, -4.49, 40.96], [-1.0, -5.72, 40.4], [-6.77, -3.75, 40.31], [-1.83, -4.97, 39.76], [-0.16, -6.46, 39.75], [-6.75, -3.73, 39.02], [-4.3, -5.06, 38.83], [-0.26, -5.1, 37.34], [-5.96, -6.43, 37.16], [-2.74, -5.2, 36.41], [-4.39, -3.7, 36.43], [-5.94, -6.42, 35.86], [-3.56, -4.44, 35.77], [-5.11, -7.17, 35.22], [-6.77, -5.68, 35.21], [-3.59, -4.46, 34.48], [-6.02, -3.13, 34.27], [-6.67, -7.07, 32.78], [-0.94, -5.71, 32.62], [-7.5, -2.92, 31.84], [-6.03, -4.59, 31.86], [-1.01, -5.75, 31.31], [-6.74, -3.74, 31.19], [-1.76, -4.92, 30.7], [-0.3, -6.62, 30.68], [-6.63, -3.66, 29.92], [-4.22, -5.02, 29.95]], "relaxed_positions_A": [[-6.11, -2.72, 6.79], [-6.11, -10.89, 7.51], [-0.0, -6.37, 7.62], [-0.0, -1.63, 8.14], [-6.11, -4.82, 8.4], [-0.01, -10.27, 9.14], [-0.0, -7.94, 9.81], [0.0, -1.55, 10.56], [-6.11, -4.72, 10.82], [-6.11, -0.01, 11.32], [-6.11, -7.31, 11.44], [0.0, -3.64, 12.17], [-6.11, -10.0, 14.33], [0.0, -6.33, 15.06], [-6.11, -1.79, 15.18], [0.0, -8.92, 15.67], [0.0, -0.24, 15.95], [-6.11, -5.72, 16.69], [-6.11, -3.38, 17.35], [0.0, -8.85, 18.09], [0.0, -0.17, 18.37], [-6.11, -7.3, 18.87], [0.0, -2.76, 18.98], [0.0, -10.94, 19.72], [0.0, -5.45, 21.87], [-6.11, -1.78, 22.6], [-6.09, -9.1, 22.71], [-6.11, -4.38, 23.23], [-0.0, -7.57, 23.45], [0.0, -1.18, 24.23], [-6.06, -10.68, 24.88], [-6.09, -4.32, 25.65], [-0.02, -7.5, 25.86], [0.0, -2.76, 26.4], [0.01, -10.1, 26.47], [-6.14, -6.45, 27.23], [-2.04, -2.72, 6.79], [-2.04, -10.89, 7.51], [-4.07, -6.37, 7.62], [-4.07, -1.63, 8.14], [-2.04, -4.82, 8.4], [-4.08, -10.27, 9.14], [-4.07, -7.94, 9.81], [-4.07, -1.55, 10.56], [-2.04, -4.72, 10.82], [-2.04, -0.01, 11.32], [-2.04, -7.31, 11.44], [-4.07, -3.64, 12.17], [-2.04, -10.0, 14.33], [-4.07, -6.33, 15.06], [-2.04, -1.79, 15.18], [-4.07, -8.92, 15.67], [-4.07, -0.24, 15.95], [-2.04, -5.72, 16.69], [-2.04, -3.38, 17.35], [-4.07, -8.85, 18.09], [-4.07, -0.17, 18.37], [-2.04, -7.3, 18.87], [-4.07, -2.76, 18.98], [-4.07, -10.94, 19.72], [-4.07, -5.45, 21.87], [-2.04, -1.78, 22.6], [-2.05, -9.11, 22.7], [-2.04, -4.38, 23.21], [-4.07, -7.54, 23.5], [-4.08, -1.19, 24.24], [-2.06, -10.69, 24.89], [-2.05, -4.3, 25.63], [-4.06, -7.48, 25.92], [-4.08, -2.75, 26.45], [-4.06, -10.07, 26.56], [-2.02, -6.39, 27.24], [-1.86, -3.05, 50.77], [-4.25, -1.66, 50.79], [-0.76, -10.83, 49.99], [-1.3, -0.66, 49.99], [-4.36, -1.75, 49.52], [0.01, -11.65, 49.37], [-5.13, -0.95, 48.87], [-3.65, -2.61, 48.86], [0.06, -11.61, 48.07], [-7.69, -1.12, 47.89], [-3.65, -1.14, 46.41], [-1.22, -2.48, 46.21], [-6.14, -1.24, 45.47], [-5.75, -11.58, 45.49], [-1.19, -2.46, 44.92], [-6.96, -0.48, 44.83], [-0.37, -3.21, 44.28], [-2.02, -1.71, 44.27], [-6.98, -0.5, 43.54], [0.75, -11.01, 43.36], [-1.93, -3.08, 41.86], [-4.38, -1.74, 41.68], [-0.81, -10.87, 40.94], [-1.19, -0.52, 40.95], [-4.4, -1.76, 40.39], [0.01, -11.63, 40.3], [-5.23, -1.01, 39.74], [-3.56, -2.49, 39.73], [0.03, -11.61, 39.0], [-7.7, -1.1, 38.82], [-3.66, -1.14, 37.32], [-1.21, -2.47, 37.14], [-6.14, -1.24, 36.4], [-5.75, -11.58, 36.41], [-1.19, -2.46, 35.85], [-6.96, -0.48, 35.76], [-0.37, -3.21, 35.2], [-2.02, -1.71, 35.19], [-6.99, -0.5, 34.47], [0.76, -11.01, 34.27], [-1.9, -3.1, 32.79], [-4.36, -1.75, 32.6], [-0.71, -10.84, 31.86], [-1.24, -0.64, 31.85], [-4.39, -1.77, 31.3], [0.06, -11.64, 31.2], [-5.16, -0.95, 30.68], [-3.63, -2.59, 30.68], [0.15, -11.56, 29.92], [-7.63, -1.08, 29.87], [-3.22, -10.95, 50.77], [-5.6, -9.56, 50.79], [-4.15, -6.88, 49.99], [-2.66, -8.55, 49.99], [-5.72, -9.65, 49.52], [-3.39, -7.7, 49.37], [-6.49, -8.84, 48.87], [-5.01, -10.5, 48.86], [-3.33, -7.66, 48.07], [-0.9, -9.02, 47.89], [-5.01, -9.04, 46.41], [-2.58, -10.37, 46.21], [0.65, -9.13, 45.47], [-1.0, -7.63, 45.49], [-2.55, -10.35, 44.92], [-0.17, -8.37, 44.83], [-1.73, -11.11, 44.28], [-3.38, -9.61, 44.27], [-0.2, -8.39, 43.54], [-2.64, -7.06, 43.36], [-3.29, -10.97, 41.86], [-5.73, -9.64, 41.68], [-4.2, -6.93, 40.94], [-2.54, -8.42, 40.95], [-5.76, -9.65, 40.39], [-3.38, -7.68, 40.3], [-6.58, -8.9, 39.74], [-4.92, -10.39, 39.73], [-3.36, -7.66, 39.0], [-0.92, -9.0, 38.82], [-5.01, -9.03, 37.32], [-2.57, -10.37, 37.14], [0.65, -9.13, 36.4], [-1.0, -7.63, 36.41], [-2.55, -10.35, 35.85], [-0.17, -8.37, 35.76], [-1.73, -11.11, 35.2], [-3.38, -9.61, 35.19], [-0.2, -8.39, 34.47], [-2.63, -7.06, 34.28], [-3.29, -11.0, 32.79], [-5.73, -9.65, 32.57], [-4.1, -6.85, 31.86], [-2.65, -8.54, 31.87], [-5.76, -9.68, 31.26], [-3.37, -7.69, 31.21], [-6.52, -8.85, 30.65], [-5.01, -10.51, 30.65], [-3.3, -7.63, 29.93], [-0.88, -9.02, 29.95], [-6.61, -7.0, 50.77], [-0.85, -5.61, 50.79], [-7.54, -2.94, 49.99], [-6.05, -4.6, 49.99], [-0.97, -5.7, 49.52], [-6.78, -3.75, 49.37], [-1.74, -4.89, 48.87], [-0.26, -6.56, 48.86], [-6.72, -3.71, 48.07], [-4.29, -5.07, 47.89], [-0.26, -5.09, 46.41], [-5.97, -6.42, 46.21], [-2.74, -5.18, 45.47], [-4.4, -3.68, 45.49], [-5.94, -6.4, 44.92], [-3.56, -4.43, 44.83], [-5.12, -7.16, 44.28], [-6.77, -5.66, 44.27], [-3.59, -4.44, 43.54], [-6.03, -3.11, 43.36], [-6.68, -7.02, 41.86], [-0.98, -5.69, 41.68], [-7.6, -2.98, 40.94], [-5.94, -4.47, 40.95], [-1.01, -5.7, 40.39], [-6.77, -3.73, 40.3], [-1.83, -4.96, 39.74], [-0.17, -6.44, 39.73], [-6.75, -3.72, 39.0], [-4.31, -5.05, 38.82], [-0.26, -5.08, 37.32], [-5.96, -6.42, 37.14], [-2.74, -5.18, 36.4], [-4.4, -3.68, 36.41], [-5.94, -6.4, 35.85], [-3.56, -4.43, 35.76], [-5.12, -7.16, 35.2], [-6.77, -5.66, 35.19], [-3.59, -4.45, 34.47], [-6.02, -3.12, 34.27], [-6.68, -7.06, 32.78], [-0.97, -5.71, 32.58], [-7.5, -2.89, 31.82], [-6.04, -4.58, 31.85], [-1.0, -5.73, 31.27], [-6.74, -3.72, 31.17], [-1.73, -4.88, 30.65], [-0.28, -6.6, 30.65], [-6.63, -3.66, 29.9], [-4.22, -4.99, 29.98]], "largest_force_eV_per_A": 0.04}, "run_times": ["structure search with the learned potential PET-MAD and D3 (222 atoms): 492 s on 16 vCPUs (Intel Xeon).", "r²SCAN+rVV10 potentials and edges of a bulk crystal in our DFT code, 2 runs (12 to 20 atoms): 6 to 12 s each on 16 vCPUs (AMD EPYC, Intel Xeon).", "HSE06 band edges of a bulk crystal in our DFT code, 2 runs (12 to 20 atoms): 8 to 23 s each on 16 vCPUs (AMD EPYC, Intel Xeon).", "r²SCAN+rVV10 relaxation of a slab in our DFT code, 3 runs (72 to 222 atoms): 58 to 1,299 s each on 16 vCPUs (AMD EPYC, Intel Xeon).", "r²SCAN+rVV10 single point of a slab in our DFT code, 3 runs (72 to 222 atoms): 86 to 555 s each on 16 vCPUs (Intel Xeon)."]}